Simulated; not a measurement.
{"material": "Pca2₁ HfO₂(110) on F-43m ZnTe(110)", "family": "junctions of semiconductors and insulators", "design": {"substrate": "ZnTe", "film": "HfO2 Pca2_1", "fit": 1}, "method": "One abrupt interface between two stoichiometric slabs in vacuum, at 0 K, with the film strained to the substrate. Indices are on the axes of each space group's standard setting. Each crystal was relaxed beforehand in r²SCAN+rVV10 in VASP. The learned potential PET-MAD ranked its faces and endings, and with D3 chose the arrangement, and but for magnetic metals and some other magnets set the film's thinning and inner displacements and each slab's far face, which DFT holds as they are. r²SCAN+rVV10 in our DFT code (PAW, 480 eV, dipole correction) relaxed up to 6 Å on each side of the interface, and the same atoms of each slab alone, for up to three pairs of endings. The values are those of the pair with the highest work of separation less the cost of its two cuts, which is the potential's less what the bare slabs gain in DFT. Band edges are those of the unstrained bulk crystals in HSE06, plus any spin–orbit shift from r²SCAN in VASP, lined up by the atoms' potentials in each slab's middle, and followed to the interface along any field there.", "check_against_measurements": {"summary": "The valence offsets were compared with published measurements on 103 pairs, whatever face was measured, and the conduction offsets on 40, many of them derived from measured gaps. They were 0.91 and 0.93 eV off (root mean square). Half of the valence offsets were within 0.38 eV, but 19 missed by over 1 eV, and the worst by 3.9 eV. Sorted afterwards, those with a face that is said to be made neutral by a partly filled plane, or with a warning of a field, did no better than predicting no change, and those with a gap of over 6 eV were about 1.2 eV off. The work and the dipole are unchecked. About a fifth of the library was added after this comparison: most of its magnets, ordered alloys and semimetals, every crystal of over 24 atoms, and those with Pr, Nd or a noble gas.", "properties": {"valence offset": {"bar": "missed, with a mean error in a change of 0.92 eV, against a bar of 0.35 and 1.76 for predicting no change", "least_change_taken_as_resolved": "0.95 eV"}, "conduction offset": {"bar": "missed, with a mean error in a change of 0.70 eV, against a bar of 0.35 and 1.42 for predicting no change", "least_change_taken_as_resolved": "0.95 eV"}}}, "known_limit": "Our DFT code often warns that a k-mesh, which is shifted off Γ, lacks the crystal's symmetry. For 107 bulk crystals with that warning, the HSE06 gaps were within 0.1 eV of VASP's. Its effect on the slabs is untested.", "warnings": ["Nothing tests how far the two crystals would react in time, or whether this interface could be grown. Other faces, endings or oxygen contents can give very different values."], "caution": "Some of these results are doubtful; see the notes after them.", "substrate": {"formula": "ZnTe", "space_group": "F-43m", "lattice_lengths_A": [6.085, 6.085, 6.085], "face": "(110)", "cells_in_the_ending": 1, "outer_planes_before_relaxing": "ZnTe, ZnTe at 2.2 Å", "on_the_relaxed_bare_face": "each element's outermost atom lies at a depth of 0.0 Å for Te and 0.7 Å for Zn", "hse06_gap_eV": 2.03, "r2scan_rvv10_gap_without_spin_orbit_coupling_eV": 1.83, "spin_orbit_coupling_included": true, "bare_ionisation_energy_eV": 5.37, "bare_electron_affinity_eV": 3.34}, "film": {"formula": "HfO2", "space_group": "Pca2_1", "lattice_lengths_A": [5.223, 5.015, 5.037], "face": "(110)", "cells_in_the_ending": 1, "outer_planes_before_relaxing": "HfO₃, Hf at 0.4 Å, O at 0.9 Å, O at 1.3 Å", "on_the_relaxed_bare_face": "each element's outermost atom lies at a depth of 0.0 Å for O and 0.5 Å for Hf", "note": "The lattice lengths are the unstrained crystal's, and the bare levels the strained film's.", "hse06_gap_eV": 6.04, "r2scan_rvv10_gap_without_spin_orbit_coupling_eV": 4.95, "spin_orbit_coupling_included": true, "bare_ionisation_energy_eV": 7.32, "bare_electron_affinity_eV": 1.28}, "fit": "2 cells of HfO₂(110) on 3 of ZnTe(110), with [1-10] along [1-1-2], in 78.6 Å² and 174 atoms; the film is strained by +4.6% and +2.9% in the plane and −2.1% along its normal", "values": {"valence_offset_eV": -3.26, "conduction_offset_eV": 0.75, "work_of_separation_J_per_m2": 0.72, "shortest_distance_across_A": 1.9, "interface_dipole_eV": -1.31, "alignment": "straddling (type I), with the lower conduction edge in ZnTe and the higher valence edge in ZnTe"}, "standard_errors": {}, "definitions": {"valence_offset_eV": "The film's valence edge less the substrate's.", "conduction_offset_eV": "The film's conduction edge less the substrate's.", "work_of_separation_J_per_m2": "The energy to part the interface into two relaxed slabs, with the film still strained.", "shortest_distance_across_A": "The shortest distance between an atom of the substrate and one of the film.", "interface_dipole_eV": "How far joining raises the film's levels against the substrate's, from where a common vacuum level puts them."}, "search": ["the learned potential PET-MAD, with D3's dispersion, relaxed 64 placings of 2 pairs of endings, and has a work of separation of 0.79 J/m² for this one", "ZnTe ends, before relaxing and in one cell of its face, in ZnTe, ZnTe at 2.2 Å", "HfO₂ ends, before relaxing and in one cell of its face, in HfO₃, Hf at 0.4 Å, O at 0.9 Å, O at 1.3 Å"], "other_endings": ["in the same DFT with HfO₂ ending in O, Hf₂O at 0.6 Å, O₂ at 0.9 Å, HfO₃ at 2.4 Å, which ranks 0.32 J/m² behind: valence offset −2.10 eV, conduction offset +1.91 eV, dipole +0.31 eV and work of separation 0.55 J/m², with a bare ionisation energy of 7.78 eV for HfO₂ and O–Zn nearest across (its joined cell's furthest atom, of Zn, moved 0.81 Å)"], "bonding": "shortest distance across 1.90 Å (O–Zn, the film's atom first); contacts within 1.17 times their covalent radii and 0.7 Å of both atoms' shortest: O–Zn 3.8 per nm² at 1.90–1.99 Å, Hf–Te 3.8 per nm² at 3.02–3.04 Å", "structure": {"cell_A": [[4.303, 6.085, 0.0], [-8.606, 6.085, 0.0], [0.0, 0.0, 50.4]], "symbols": "Zn Te Zn Te Zn Te Zn Te Zn Te Zn Te Zn Te Zn Te Zn Te Zn Te Zn Te Zn Te Zn Te Zn Te Zn Te Zn Te Zn Te Zn Te Zn Te Zn Te Zn Te Zn Te Zn Te Zn Te Zn Te Zn Te Zn Te O O O Hf Hf O O Hf Hf O O O O O O Hf Hf O O Hf Hf O O O O O O Hf Hf O O Hf Hf O O O O O O Hf Hf O O Hf Hf O O O O O O Hf Hf O O Hf Hf O O O O O O Hf Hf O O Hf Hf O O O O O O Hf Hf O O Hf Hf O O O O O O Hf Hf O O Hf Hf O O O O O O Hf Hf O O Hf Hf O O O O O O Hf Hf O O Hf Hf O O O", "substrate_atoms": 54, "positions_from_the_learned_potential_A": [[-4.31, 5.62, 7.99], [-2.15, 10.49, 7.27], [-2.15, 9.14, 9.53], [-4.31, 7.61, 9.63], [-4.3, 12.16, 11.78], [-2.15, 10.63, 11.74], [-2.15, 9.13, 13.9], [-4.3, 7.61, 13.9], [-4.3, 6.09, 16.05], [-2.15, 10.65, 16.05], [-2.15, 9.13, 18.2], [-4.3, 7.61, 18.2], [-4.32, 6.06, 20.37], [-2.19, 10.67, 20.32], [-2.08, 8.92, 22.27], [-4.42, 7.68, 22.47], [-4.59, 6.21, 24.6], [-1.82, 10.21, 24.52], [-4.31, 11.7, 7.99], [2.15, 4.4, 7.27], [2.15, 3.06, 9.53], [-0.0, 1.53, 9.63], [0.0, 6.07, 11.78], [2.15, 4.55, 11.74], [-6.45, 9.13, 13.9], [-0.0, 1.52, 13.9], [0.0, 0.0, 16.05], [2.15, 4.56, 16.05], [2.15, 3.04, 18.2], [-0.0, 1.52, 18.2], [-0.04, 0.08, 20.44], [2.16, 4.58, 20.28], [1.92, 2.96, 22.3], [-0.06, 1.36, 22.71], [-4.29, 10.53, 24.95], [1.81, 4.38, 24.52], [-0.01, 5.62, 7.99], [-2.15, 4.4, 7.27], [-2.15, 3.06, 9.53], [-0.0, 7.61, 9.63], [-4.3, 6.07, 11.78], [-2.15, 4.55, 11.74], [-2.15, 3.04, 13.9], [0.0, 7.61, 13.9], [-0.0, 6.09, 16.05], [-2.15, 4.56, 16.05], [-2.15, 3.04, 18.2], [-0.0, 7.61, 18.2], [0.05, 6.1, 20.36], [-2.12, 4.61, 20.34], [-1.98, 3.13, 22.52], [0.19, 7.66, 22.47], [0.05, 6.46, 24.84], [-2.12, 5.06, 24.46], [0.05, 7.96, 43.13], [-4.5, 5.68, 43.13], [-2.17, 9.68, 42.88], [0.1, 5.97, 42.65], [-2.12, 2.59, 42.64], [-1.72, 4.9, 42.63], [-2.93, 7.58, 41.83], [-1.08, 8.78, 41.42], [-3.35, 5.61, 41.48], [-3.36, 3.38, 41.14], [-0.36, 6.75, 40.94], [-5.46, 4.99, 40.94], [-2.13, 5.13, 39.65], [-2.07, 8.8, 39.61], [-4.2, 6.81, 39.4], [-2.03, 3.0, 39.3], [0.08, 5.85, 39.15], [0.59, 8.01, 38.78], [-4.98, 4.69, 38.25], [-3.17, 5.87, 37.82], [-1.1, 8.83, 37.7], [-1.13, 6.53, 37.59], [-2.34, 3.89, 37.45], [-3.17, 8.2, 37.42], [0.13, 8.3, 36.07], [-4.15, 5.92, 36.04], [-1.92, 9.98, 35.9], [0.21, 6.13, 35.78], [-1.98, 2.98, 35.67], [-1.47, 5.09, 35.23], [-2.74, 7.85, 34.71], [-0.93, 9.03, 34.28], [-3.16, 5.92, 34.16], [-3.2, 3.61, 34.05], [-0.1, 7.06, 33.91], [-5.23, 5.28, 33.88], [-1.93, 5.38, 32.53], [-1.91, 9.09, 32.5], [-3.98, 7.06, 32.36], [-1.85, 3.21, 32.24], [0.26, 6.15, 32.13], [0.76, 8.25, 31.69], [-4.83, 4.94, 31.11], [-2.98, 6.07, 30.77], [-0.91, 9.08, 30.66], [-1.0, 6.76, 30.55], [-2.25, 4.12, 30.34], [-2.94, 8.66, 30.25], [0.11, 8.43, 28.92], [-3.84, 6.33, 28.94], [-6.04, 4.38, 28.49], [0.46, 6.36, 28.66], [-1.83, 3.31, 28.49], [-1.2, 5.33, 28.1], [-2.62, 8.24, 27.41], [-0.74, 9.13, 27.16], [-2.87, 6.2, 27.15], [-3.29, 4.09, 27.29], [-0.03, 7.33, 26.59], [-4.75, 6.37, 26.54], [-4.25, 11.0, 43.13], [-0.19, 2.64, 43.13], [2.13, 6.64, 42.88], [-4.2, 9.02, 42.65], [-6.42, 5.64, 42.64], [-6.02, 7.94, 42.63], [1.37, 4.54, 41.83], [3.22, 5.74, 41.42], [0.96, 2.57, 41.48], [-7.67, 6.42, 41.14], [-4.66, 9.79, 40.94], [-1.16, 1.95, 40.94], [-6.43, 8.17, 39.65], [2.23, 5.76, 39.61], [0.1, 3.77, 39.4], [-6.33, 6.04, 39.3], [-4.22, 8.89, 39.15], [-3.71, 11.05, 38.78], [-0.68, 1.64, 38.25], [1.14, 2.82, 37.82], [3.2, 5.79, 37.7], [-5.44, 9.57, 37.59], [-6.65, 6.93, 37.45], [1.13, 5.15, 37.42], [-4.17, 11.34, 36.07], [0.16, 2.88, 36.04], [2.39, 6.93, 35.9], [-4.09, 9.17, 35.78], [-6.28, 6.02, 35.67], [-5.77, 8.14, 35.23], [1.56, 4.81, 34.71], [3.38, 5.99, 34.28], [1.14, 2.87, 34.16], [-7.5, 6.65, 34.05], [-4.41, 10.1, 33.91], [-0.93, 2.23, 33.88], [-6.23, 8.42, 32.53], [2.4, 6.04, 32.5], [0.32, 4.01, 32.36], [-6.15, 6.26, 32.24], [-4.04, 9.19, 32.13], [-3.53, 11.35, 31.72], [-0.47, 1.92, 31.2], [1.36, 3.08, 30.76], [3.37, 6.08, 30.69], [-5.26, 9.87, 30.55], [-6.4, 7.22, 30.28], [1.3, 5.43, 30.33], [-4.07, 11.71, 29.04], [0.34, 3.28, 29.0], [2.49, 7.3, 28.94], [-3.85, 9.63, 28.58], [-5.91, 6.46, 28.43], [-5.58, 8.65, 28.1], [1.75, 5.24, 27.51], [3.62, 6.43, 27.41], [1.24, 3.12, 27.23], [-7.33, 7.12, 27.12], [-4.25, 10.69, 26.83], [-0.77, 2.44, 26.86]], "relaxed_positions_A": [[-4.31, 5.62, 7.99], [-2.15, 10.49, 7.27], [-2.15, 9.14, 9.53], [-4.31, 7.61, 9.63], [-4.3, 12.16, 11.78], [-2.15, 10.63, 11.74], [-2.15, 9.13, 13.9], [-4.3, 7.61, 13.9], [-4.3, 6.09, 16.05], [-2.15, 10.65, 16.05], [-2.15, 9.13, 18.2], [-4.3, 7.61, 18.2], [-4.32, 6.07, 20.37], [-2.19, 10.66, 20.33], [-2.06, 8.91, 22.25], [-4.41, 7.69, 22.47], [-4.57, 6.18, 24.59], [-1.82, 10.19, 24.52], [-4.31, 11.7, 7.99], [2.15, 4.4, 7.27], [2.15, 3.06, 9.53], [-0.0, 1.53, 9.63], [0.0, 6.07, 11.78], [2.15, 4.55, 11.74], [-6.45, 9.13, 13.9], [0.0, 1.52, 13.9], [0.0, 0.0, 16.05], [2.15, 4.56, 16.05], [2.15, 3.04, 18.2], [0.0, 1.52, 18.2], [-0.04, 0.08, 20.44], [2.15, 4.56, 20.3], [1.91, 2.94, 22.3], [-0.06, 1.33, 22.74], [-4.28, 10.57, 24.93], [1.81, 4.39, 24.52], [-0.01, 5.62, 7.99], [-2.15, 4.4, 7.27], [-2.15, 3.06, 9.53], [-0.0, 7.61, 9.63], [-4.3, 6.07, 11.78], [-2.15, 4.55, 11.74], [-2.15, 3.04, 13.9], [0.0, 7.61, 13.9], [0.0, 6.09, 16.05], [-2.15, 4.56, 16.05], [-2.15, 3.04, 18.2], [0.0, 7.61, 18.2], [0.05, 6.08, 20.34], [-2.12, 4.61, 20.34], [-1.97, 3.11, 22.49], [0.2, 7.64, 22.46], [0.04, 6.49, 24.85], [-2.12, 5.03, 24.48], [0.04, 7.98, 43.13], [-4.51, 5.71, 43.14], [-2.18, 9.71, 42.88], [0.09, 6.0, 42.65], [-2.13, 2.62, 42.64], [-1.73, 4.92, 42.64], [-2.94, 7.61, 41.84], [-1.09, 8.8, 41.43], [-3.36, 5.63, 41.48], [-3.38, 3.4, 41.14], [-0.37, 6.78, 40.94], [-5.47, 5.01, 40.94], [-2.14, 5.15, 39.65], [-2.08, 8.83, 39.61], [-4.21, 6.84, 39.41], [-2.04, 3.02, 39.3], [0.07, 5.87, 39.15], [0.58, 8.03, 38.78], [-4.99, 4.71, 38.26], [-3.18, 5.89, 37.82], [-1.11, 8.86, 37.71], [-1.15, 6.55, 37.6], [-2.36, 3.92, 37.45], [-3.18, 8.22, 37.42], [0.12, 8.32, 36.07], [-4.16, 5.95, 36.04], [-1.93, 10.0, 35.9], [0.2, 6.16, 35.79], [-1.99, 3.01, 35.67], [-1.48, 5.12, 35.23], [-2.75, 7.88, 34.72], [-0.94, 9.06, 34.28], [-3.18, 5.94, 34.17], [-3.21, 3.64, 34.06], [-0.12, 7.08, 33.91], [-5.25, 5.3, 33.88], [-1.94, 5.4, 32.53], [-1.92, 9.11, 32.5], [-3.99, 7.08, 32.36], [-1.86, 3.24, 32.25], [0.25, 6.17, 32.13], [0.76, 8.28, 31.7], [-4.83, 4.96, 31.14], [-2.99, 6.1, 30.77], [-0.93, 9.11, 30.65], [-1.02, 6.8, 30.57], [-2.25, 4.14, 30.35], [-2.95, 8.69, 30.26], [0.12, 8.45, 28.94], [-3.83, 6.35, 28.95], [-6.03, 4.39, 28.52], [0.45, 6.38, 28.65], [-1.83, 3.33, 28.49], [-1.21, 5.35, 28.13], [-2.62, 8.27, 27.43], [-0.74, 9.17, 27.17], [-2.85, 6.23, 27.15], [-3.3, 4.12, 27.32], [-0.04, 7.35, 26.62], [-4.75, 6.39, 26.56], [-4.27, 11.02, 43.13], [-0.21, 2.67, 43.14], [2.12, 6.66, 42.88], [-4.21, 9.04, 42.65], [-6.43, 5.66, 42.64], [-6.03, 7.97, 42.64], [1.36, 4.57, 41.84], [3.21, 5.76, 41.43], [0.95, 2.59, 41.48], [-7.68, 6.45, 41.14], [-4.67, 9.82, 40.94], [-1.17, 1.97, 40.94], [-6.44, 8.2, 39.65], [2.22, 5.79, 39.61], [0.09, 3.79, 39.41], [-6.34, 6.07, 39.3], [-4.23, 8.92, 39.15], [-3.72, 11.08, 38.78], [-0.69, 1.67, 38.26], [1.12, 2.85, 37.82], [3.19, 5.82, 37.71], [-5.45, 9.6, 37.6], [-6.66, 6.96, 37.45], [1.12, 5.18, 37.42], [-4.18, 11.37, 36.07], [0.15, 2.9, 36.04], [2.37, 6.96, 35.9], [-4.1, 9.2, 35.79], [-6.3, 6.05, 35.67], [-5.79, 8.16, 35.23], [1.55, 4.83, 34.72], [3.36, 6.01, 34.28], [1.13, 2.9, 34.17], [-7.51, 6.68, 34.06], [-4.42, 10.12, 33.91], [-0.94, 2.26, 33.88], [-6.25, 8.45, 32.53], [2.38, 6.07, 32.5], [0.31, 4.04, 32.36], [-6.17, 6.28, 32.25], [-4.06, 9.21, 32.13], [-3.54, 11.37, 31.73], [-0.47, 1.93, 31.21], [1.35, 3.1, 30.76], [3.35, 6.1, 30.68], [-5.28, 9.9, 30.58], [-6.4, 7.24, 30.29], [1.28, 5.47, 30.34], [-4.09, 11.71, 29.05], [0.33, 3.32, 29.0], [2.5, 7.32, 28.96], [-3.84, 9.65, 28.56], [-5.89, 6.49, 28.42], [-5.58, 8.67, 28.11], [1.75, 5.26, 27.53], [3.61, 6.45, 27.41], [1.24, 3.13, 27.22], [-7.34, 7.14, 27.15], [-4.24, 10.72, 26.82], [-0.77, 2.47, 26.88]], "largest_force_eV_per_A": 0.012}, "notes_on_the_results": {"warnings": ["In the slab of HfO₂, the elements' potentials have shifted from the bulk's by amounts that differ by 0.29 eV, and their mean places its edges.", "The joined cell has rearranged, moving an atom of Zn in ZnTe by 1.6 Å, and another search could end elsewhere."]}, "run_times": ["structure search with the learned potential PET-MAD and D3 (174 atoms): 459 s on 16 vCPUs (Intel Xeon).", "r²SCAN+rVV10 potentials and edges of a bulk crystal in our DFT code, 2 runs (2 to 12 atoms): 4 to 10 s each on 16 vCPUs (AMD EPYC, Intel Xeon).", "HSE06 band edges of a bulk crystal in our DFT code, 2 runs (2 to 12 atoms): 11 to 26 s each on 16 vCPUs (AMD EPYC, Intel Xeon).", "r²SCAN+rVV10 relaxation of a slab in our DFT code, 5 runs (54 to 174 atoms): 36 to 744 s each on 16 vCPUs (AMD EPYC).", "r²SCAN+rVV10 single point of a slab in our DFT code, 5 runs (54 to 174 atoms): 52 to 457 s each on 16 vCPUs (AMD EPYC, Intel Xeon)."]}